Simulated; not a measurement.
{"series": "The wires of RuAl (CsCl type) along [111]", "what_changes": "the diameter, and with it the cross-section's shape and any surplus element", "about": "These values are gathered from the members' own records, and the series may have further members that aren't given here. A pair of members is compared in the methods that have both. The methods disagree on it if two put it in opposite orders, each by more than any stated margin, and it's otherwise too close to tell if one is within that margin. Signs are counted likewise. A percentage is null where the mean size is within the margin. Agreement between methods doesn't show that they're right.", "quantities": [{"quantity": "the ballistic conductance per area along [111], in 1/(fΩ m²)", "methods_and_checks": [{"for": ["0.44 nm, of Al3Ru3", "0.57 nm, of Al5Ru5", "0.96 nm, of Al14Ru14", "1.33 nm, of Al27Ru27", "1.56 nm, of Al37Ru37"], "about": "Plane-wave DFT in VASP, for perfect, free-standing cuts through the crystal, relaxed in r²SCAN in their shortest repeat, and scaled to each other method's lattice. Sizes are nominal. The ballistic conductance counts the open channels at 300 K, and isn't a resistivity. It hasn't been checked against measurements."}, {"for": ["0.81 nm, of Al10Ru10"], "about": "Plane-wave DFT in VASP, for perfect, free-standing cuts through the crystal, relaxed in r²SCAN in their shortest repeat, and scaled to each other method's lattice. PBEsol+SOC has spin–orbit coupling. Sizes are nominal. The ballistic conductance counts the open channels at 300 K, and isn't a resistivity. It hasn't been checked against measurements."}], "members": [{"member": "0.44 nm, of Al3Ru3", "note": "It has moments in r²SCAN, unlike the bulk in these runs. r²SCAN tends to overestimate a metal's moments, so they may be too large or spurious. In r²SCAN two starts ended in different states of the spins, and this is the lowest that we found. ", "r²SCAN": 0.747, "PBEsol": 1.04, "RPBE": 1.01}, {"member": "0.57 nm, of Al5Ru5", "note": "It has moments in r²SCAN, unlike the bulk in these runs. r²SCAN tends to overestimate a metal's moments, so they may be too large or spurious. In r²SCAN a start from larger moments didn't settle or gave no result.", "r²SCAN": 0.443, "PBEsol": 0.697, "RPBE": 0.639}, {"member": "0.81 nm, of Al10Ru10", "note": "It has moments in r²SCAN, unlike the bulk in these runs. r²SCAN tends to overestimate a metal's moments, so they may be too large or spurious. The methods differ by over half on the largest moment, which is part of their spread. In r²SCAN two starts ended in different states of the spins, and this is the lowest that we found. In r²SCAN the conductance changes by over half within 0.1 eV of the chemical potential, so a small error in the levels would move it much.", "r²SCAN": 0.369, "PBEsol": 0.467, "RPBE": 0.441, "PBEsol+SOC": 0.379}, {"member": "0.96 nm, of Al14Ru14", "note": "It has moments in r²SCAN, unlike the bulk in these runs. r²SCAN tends to overestimate a metal's moments, so they may be too large or spurious. The methods differ by over half on the largest moment, which is part of their spread.", "r²SCAN": 0.515, "PBEsol": 0.61, "RPBE": 0.552}, {"member": "1.33 nm, of Al27Ru27", "note": "It has moments in r²SCAN, unlike the bulk in these runs. r²SCAN tends to overestimate a metal's moments, so they may be too large or spurious. The methods differ by over half on the largest moment, which is part of their spread.", "r²SCAN": 0.619, "PBEsol": 0.574, "RPBE": 0.542}, {"member": "1.56 nm, of Al37Ru37", "note": "It has moments in r²SCAN, unlike the bulk in these runs. r²SCAN tends to overestimate a metal's moments, so they may be too large or spurious. The methods differ by over half on the largest moment, which is part of their spread.", "r²SCAN": 0.471, "PBEsol": 0.479, "RPBE": 0.48}], "agreement": {"margin": 0.04, "all methods": {"on_each_member's_sign": {"agree": 6, "disagree": 0}, "on_each_pair's_order": {"agree": 10, "disagree": 2, "too_close_to_tell": 3}}, "PBEsol against r²SCAN": {"on_each_member's_sign": {"agree": 6, "disagree": 0}, "on_each_pair's_order": {"agree": 10, "disagree": 2, "too_close_to_tell": 3}, "mean_difference": 0.117, "mean_absolute_difference_as_percent_of_the_mean_size": 25.1, "mean_absolute_difference_in_changes_between_members_as_percent_of_their_mean_size": 98.7}, "RPBE against r²SCAN": {"on_each_member's_sign": {"agree": 6, "disagree": 0}, "on_each_pair's_order": {"agree": 10, "disagree": 2, "too_close_to_tell": 3}, "mean_difference": 0.0833, "mean_absolute_difference_as_percent_of_the_mean_size": 20.7, "mean_absolute_difference_in_changes_between_members_as_percent_of_their_mean_size": 93.3}}}, {"quantity": "the excess energy over the bulk and any surplus element, for the nominal surface, in J/m²", "methods_and_checks": [{"for": ["0.44 nm, of Al3Ru3", "0.57 nm, of Al5Ru5", "0.96 nm, of Al14Ru14", "1.33 nm, of Al27Ru27", "1.56 nm, of Al37Ru37"], "about": "Plane-wave DFT in VASP, for perfect, free-standing cuts through the crystal, relaxed in r²SCAN in their shortest repeat, and scaled to each other method's lattice. Sizes are nominal. The ballistic conductance counts the open channels at 300 K, and isn't a resistivity. It hasn't been checked against measurements."}, {"for": ["0.81 nm, of Al10Ru10"], "about": "Plane-wave DFT in VASP, for perfect, free-standing cuts through the crystal, relaxed in r²SCAN in their shortest repeat, and scaled to each other method's lattice. PBEsol+SOC has spin–orbit coupling. Sizes are nominal. The ballistic conductance counts the open channels at 300 K, and isn't a resistivity. It hasn't been checked against measurements."}], "members": [{"member": "0.44 nm, of Al3Ru3", "note": "It has moments in r²SCAN, unlike the bulk in these runs. r²SCAN tends to overestimate a metal's moments, so they may be too large or spurious. In r²SCAN two starts ended in different states of the spins, and this is the lowest that we found. ", "r²SCAN": 2.7, "PBEsol": 2.82, "RPBE": 2.28}, {"member": "0.57 nm, of Al5Ru5", "note": "It has moments in r²SCAN, unlike the bulk in these runs. r²SCAN tends to overestimate a metal's moments, so they may be too large or spurious. In r²SCAN a start from larger moments didn't settle or gave no result.", "r²SCAN": 2.8, "PBEsol": 2.89, "RPBE": 2.35}, {"member": "0.81 nm, of Al10Ru10", "note": "It has moments in r²SCAN, unlike the bulk in these runs. r²SCAN tends to overestimate a metal's moments, so they may be too large or spurious. The methods differ by over half on the largest moment, which is part of their spread. In r²SCAN two starts ended in different states of the spins, and this is the lowest that we found. In r²SCAN the conductance changes by over half within 0.1 eV of the chemical potential, so a small error in the levels would move it much.", "r²SCAN": 2.72, "PBEsol": 2.85, "RPBE": 2.3}, {"member": "0.96 nm, of Al14Ru14", "note": "It has moments in r²SCAN, unlike the bulk in these runs. r²SCAN tends to overestimate a metal's moments, so they may be too large or spurious. The methods differ by over half on the largest moment, which is part of their spread.", "r²SCAN": 2.68, "PBEsol": 2.8, "RPBE": 2.27}, {"member": "1.33 nm, of Al27Ru27", "note": "It has moments in r²SCAN, unlike the bulk in these runs. r²SCAN tends to overestimate a metal's moments, so they may be too large or spurious. The methods differ by over half on the largest moment, which is part of their spread.", "r²SCAN": 2.64, "PBEsol": 2.75, "RPBE": 2.24}, {"member": "1.56 nm, of Al37Ru37", "note": "It has moments in r²SCAN, unlike the bulk in these runs. r²SCAN tends to overestimate a metal's moments, so they may be too large or spurious. The methods differ by over half on the largest moment, which is part of their spread.", "r²SCAN": 2.61, "PBEsol": 2.72, "RPBE": 2.22}], "agreement": {"margin": 0.03, "all methods": {"on_each_member's_sign": {"agree": 6, "disagree": 0}, "on_each_pair's_order": {"agree": 10, "disagree": 0, "too_close_to_tell": 5}}, "PBEsol against r²SCAN": {"on_each_member's_sign": {"agree": 6, "disagree": 0}, "on_each_pair's_order": {"agree": 12, "disagree": 0, "too_close_to_tell": 3}, "mean_difference": 0.113, "mean_absolute_difference_as_percent_of_the_mean_size": 4.2, "mean_absolute_difference_in_changes_between_members_as_percent_of_their_mean_size": 19.8}, "RPBE against r²SCAN": {"on_each_member's_sign": {"agree": 6, "disagree": 0}, "on_each_pair's_order": {"agree": 10, "disagree": 0, "too_close_to_tell": 5}, "mean_difference": -0.415, "mean_absolute_difference_as_percent_of_the_mean_size": 15.4, "mean_absolute_difference_in_changes_between_members_as_percent_of_their_mean_size": 30.6}}}]}